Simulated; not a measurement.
{"subject": "a clean grain boundary", "material": "RhAl (CsCl type)", "boundary": "Σ21 (4-21)[11-2] symmetric tilt boundary", "method": "Plane-wave PAW DFT in our DFT code, at 0 K, without vibrations or spin–orbit coupling. The cell is a periodic bicrystal of 144 atoms, with two equivalent boundaries about 12 Å apart. r²SCAN relaxed its atoms (to 0.01 eV/Å, from a shaken start in place of the program's test for saddles) and its third vector, with the other two held at r²SCAN's bulk lattice. The boundary's energy is the bicrystal's excess over the perfect crystal, on the same k-points in the plane. The work of separation is the energy to part one boundary into two faces in the same repeat, so it has no plastic work and no larger reconstruction. The faces are as the cut leaves them, and may keep part of the boundary. r²SCAN relaxed the faces on a coarser mesh, and their energy is on the bicrystal's. The values in PBEsol and RPBE are single points on r²SCAN's structures, scaled evenly to each method's own bulk volume. The bicrystal's mesh has 42 k-points, a Gaussian smearing of 0.15 eV is extrapolated to none, and the smooth cutoff's middle is 450 eV in r²SCAN, 450 eV in PBEsol and 450 eV in RPBE. The search for lower electronic states was on for these energies.", "search": "Potentials only proposed the structures. 2,088 trials, many with annealing, varied the grains' slide and the boundary's number of atoms, in repeats of up to 2 coincidence cells, at the crystal's own composition. Most ran on the learned potential NEP89, and the learned potential PET-MAD ranked the best. The first two searches, which were independent, did not end on the same energy. r²SCAN relaxed 4 candidates, and this is the lowest that ended soundly, or the simplest within 0.003 J/m² plus 0.7% of it. The cut is the weakest that the potential found among 129 flat and wavy ones.", "lab_check": "Our energies of conducting compounds' boundaries have no lab check, as we found no usable measurement.", "our_tests": "These are of samples from all our crystals. Of 62 boundaries searched again, about three times as long and from other seeds, 4 fell by 3 to 5% in energy and no other by over 1%. In 30, grains 1.7 times as thick changed the energy by 1.3% on average (at most 6.5%), and the excess volume by 0.03 Å (10% of its mean). Relaxing 13 again, with no symmetry and the program's own tolerances and test for saddles, left 12 within 0.5%, while one grain of the other transformed. On six, VASP's r²SCAN was within 3% of our DFT code's in the work of separation, and in the energy within 4%, or 0.003 J/m² for a twin of 0.02.", "doubts": ["Its work of separation is an upper bound, as a larger repeat or a further search may find a weaker cut."], "geometry": {"relation": "The upper grain is the lower one turned by 180° about the boundary's normal.", "disorientation_deg": 44.4, "lower_grain's_directions": {"x": "[11-2]", "y": "[132]"}, "r²SCAN_lattice_constants_A": [2.979, 2.979, 2.979], "in_series": ["symmetric tilt about [11-2], at 44.4° (the tilt angle, which is 0° on (1-10))"]}, "boundary_energy_J_m2": {"r²SCAN": 1.694, "PBEsol": 1.65, "RPBE": 1.442}, "work_of_separation_J_m2": {"r²SCAN": 3.04, "PBEsol": 3.26, "RPBE": 2.46}, "agreement": "The methods agree on the sign of the boundary's energy, and span 15% of r²SCAN's value. The methods agree on the sign of the work of separation, and span 26% of r²SCAN's value.", "r²SCAN_form": {"about": "A bond joins unlike atoms within 3.22 Å, so any between like atoms go uncounted. An atom is disturbed if its nearest shells, of twelve or more atoms, lie, as a root mean square, over a tenth of the shortest bond from their places in either grain. A hole's radius is the distance from its middle to the nearest nucleus. Counts are for one boundary.", "excess_volume_A3_per_A2": 0.46, "repeat_in_coincidence_cells": 2, "repeat's_area_A2": 81.3, "the_boundary's_plane_is": "no mirror or glide plane", "disturbed_atoms_per_nm2": 34.4, "net_bonds_missing_per_nm2": 13.5, "bonds_cut_in_separation_per_nm2": 25.8, "shortest_distances_A": {"bicrystal": {"Al–Al": 2.61, "Al–Rh": 2.36, "Rh–Rh": 2.47}, "bulk": {"Al–Al": 2.98, "Al–Rh": 2.58, "Rh–Rh": 2.98}}, "roomiest_hole's_radius_A": {"bicrystal": 2.21, "bulk": 1.67}}, "r²SCAN_sites": {"about": "The 12 most disturbed of the boundary's unlike sites, and then the bulk's.", "columns": ["element", "height_over_the_boundary_A", "in_each_repeat", "bonds", "shortest_bond_A", "mean_bond_A", "voronoi_volume_A3", "bader_charge_e"], "rows": [["Rh", -0.17, 1, 6, 2.36, 2.46, 13.0, -2.51], ["Al", -0.14, 1, 6, 2.48, 2.55, 14.7, 1.9], ["Al", -0.19, 1, 8, 2.54, 2.6, 13.5, 2.06], ["Rh", -0.18, 1, 8, 2.59, 2.65, 14.6, -2.19], ["Al", -0.19, 1, 8, 2.62, 2.83, 16.9, 1.65], ["Al", -0.27, 1, 9, 2.61, 2.81, 16.1, 1.83], ["Rh", -0.18, 1, 8, 2.53, 2.68, 15.2, -2.12], ["Al", 1.13, 1, 6, 2.47, 2.64, 14.9, 1.82], ["Rh", 1.05, 1, 6, 2.37, 2.55, 13.4, -1.79], ["Rh", -0.91, 1, 8, 2.51, 2.73, 16.0, -1.9], ["Rh", -1.42, 1, 6, 2.37, 2.55, 13.4, -1.74], ["Rh", 1.25, 1, 7, 2.52, 2.59, 14.5, -2.1], ["Rh", "bulk", null, 8, 2.58, 2.58, 13.2, -2.15], ["Al", "bulk", null, 8, 2.58, 2.58, 13.2, 2.15]]}, "r²SCAN_other_forms": [{"repeat_in_coincidence_cells": 1, "boundary_energy_J_m2": 1.727, "excess_volume_A3_per_A2": 0.51}, {"repeat_in_coincidence_cells": 1, "boundary_energy_J_m2": 1.744, "excess_volume_A3_per_A2": 0.49}], "r²SCAN_structure": {"about": "The relaxed bicrystal, in Cartesian Å. One boundary lies at z = 12.16, and the other at about 0.", "cell": [[10.944, -5.572, 0.0], [3.648, 5.572, 0.0], [0.0, 0.0, 24.316]], "atoms": ["Rh 12.06 -1.63 1.05", "Al 7.13 -0.95 1.13", "Al 3.61 4.68 1.15", "Rh 2.44 -0.09 1.25", "Rh 9.63 -0.10 1.33", "Al 4.83 0.68 1.34", "Al 11.98 0.77 1.79", "Rh 7.20 1.45 1.99", "Rh 10.91 -4.03 2.13", "Al 9.65 2.31 2.24", "Al 2.44 2.28 2.28", "Rh 4.88 3.07 2.53", "Rh 8.44 -2.47 2.67", "Al 3.66 -1.69 2.76", "Al 10.83 -1.66 3.08", "Rh 6.00 -0.90 3.33", "Rh 13.35 -0.86 3.40", "Al 1.22 -0.09 3.56", "Al 8.45 -0.07 3.60", "Rh 3.65 0.70 3.88", "Rh 10.88 0.73 4.01", "Al 6.06 1.51 4.23", "Al 9.69 -4.05 4.32", "Rh 8.47 2.31 4.59", "Rh 12.15 -3.25 4.62", "Al 3.66 3.10 4.86", "Al 7.26 -2.45 4.92", "Rh 6.08 3.90 5.18", "Rh 9.68 -1.65 5.29", "Al 4.85 -0.88 5.56", "Al 12.14 -0.86 5.62", "Rh 3.64 5.51 5.88", "Rh 7.28 -0.07 5.92", "Al 2.44 0.72 6.15", "Al 9.70 0.75 6.25", "Rh 4.88 1.52 6.50", "Rh 8.49 -4.03 6.60", "Al 7.30 2.31 6.89", "Al 10.92 -3.24 6.90", "Rh 2.43 3.13 7.15", "Rh 6.07 -2.46 7.22", "Al 4.88 3.93 7.46", "Al 8.49 -1.65 7.57", "Rh 3.68 -0.87 7.79", "Rh 10.92 -0.84 7.88", "Al 13.37 -0.05 8.20", "Al 6.10 -0.08 8.22", "Rh 1.22 0.75 8.37", "Rh 8.54 0.73 8.53", "Al 3.72 1.54 8.71", "Al 10.93 1.54 8.95", "Rh 6.10 2.36 9.14", "Rh 9.71 -3.19 9.21", "Al 12.15 -2.38 9.48", "Al 4.91 -2.47 9.62", "Rh 3.68 3.93 9.67", "Rh 7.35 -1.65 9.84", "Al 2.56 -0.87 9.99", "Al 9.73 -0.89 10.37", "Rh 4.91 -0.01 10.45", "Rh 12.17 -0.03 10.48", "Al 10.95 -4.75 10.64", "Al 7.33 0.80 10.69", "Rh 2.49 1.55 10.74", "Rh 9.80 1.46 11.25", "Al 4.83 2.23 11.89", "Al 8.55 -3.25 11.96", "Al 13.52 -1.62 11.97", "Rh 11.04 -2.44 11.97", "Rh 7.33 3.11 11.98", "Rh 4.95 4.83 11.99", "Al 6.14 -1.63 12.02", "Rh 2.53 1.63 13.20", "Al 7.46 0.95 13.29", "Al 10.98 -4.68 13.31", "Rh 12.16 0.09 13.40", "Rh 4.97 0.10 13.49", "Al 9.76 -0.68 13.49", "Al 2.61 -0.77 13.95", "Rh 7.39 -1.45 14.15", "Rh 3.68 4.03 14.29", "Al 4.94 -2.31 14.40", "Al 12.15 -2.28 14.44", "Rh 9.71 -3.07 14.69", "Rh 6.15 2.47 14.83", "Al 10.93 1.69 14.92", "Al 3.76 1.66 15.23", "Rh 8.59 0.90 15.48", "Rh 1.24 0.86 15.56", "Al 13.37 0.09 15.72", "Al 6.14 0.07 15.75", "Rh 10.94 -0.70 16.03", "Rh 3.71 -0.73 16.17", "Al 8.53 -1.51 16.39", "Al 4.90 4.05 16.48", "Rh 6.12 -2.31 16.75", "Rh 2.44 3.25 16.78", "Al 10.94 -3.10 17.02", "Al 7.34 2.45 17.08", "Rh 8.51 -3.90 17.34", "Rh 4.91 1.65 17.45", "Al 9.74 0.88 17.71", "Al 2.46 0.86 17.78", "Rh 10.95 -5.51 18.04", "Rh 7.31 0.07 18.08", "Al 12.15 -0.72 18.31", "Al 4.90 -0.75 18.41", "Rh 9.72 -1.52 18.65", "Rh 6.10 4.03 18.76", "Al 7.29 -2.31 19.05", "Al 3.67 3.24 19.06", "Rh 12.16 -3.13 19.31", "Rh 8.52 2.46 19.38", "Al 9.71 -3.93 19.61", "Al 6.10 1.65 19.73", "Rh 10.91 0.87 19.95", "Rh 3.67 0.84 20.03", "Al 1.23 0.05 20.36", "Al 8.50 0.08 20.38", "Rh 13.37 -0.75 20.53", "Rh 6.05 -0.73 20.69", "Al 10.87 -1.54 20.87", "Al 3.66 -1.54 21.11", "Rh 8.49 -2.36 21.29", "Rh 4.88 3.19 21.37", "Al 2.45 2.38 21.64", "Al 9.68 2.47 21.78", "Rh 10.92 -3.93 21.83", "Rh 7.25 1.65 22.00", "Al 12.04 0.87 22.15", "Al 4.86 0.89 22.53", "Rh 9.68 0.01 22.61", "Rh 2.43 0.03 22.64", "Al 3.64 4.75 22.79", "Al 7.26 -0.80 22.85", "Rh 12.10 -1.55 22.89", "Rh 4.80 -1.46 23.40", "Al 9.76 -2.23 24.05", "Al 6.04 3.25 24.12", "Al 1.08 1.62 24.13", "Rh 3.55 2.44 24.13", "Rh 7.26 -3.11 24.13", "Rh 9.64 -4.83 24.14", "Al 8.45 1.63 24.18"]}, "run_times": ["search for the boundary's low forms, on the learned potential NEP89 (in LAMMPS) and the learned potential PET-MAD, 4 runs: 388 to 1,091 s each on 16 vCPUs (AMD EPYC, Intel Xeon).", "r²SCAN relaxation of the bulk, in our DFT code (2 atoms): 17 s on 16 vCPUs (AMD EPYC).", "r²SCAN relaxation of one form of the boundary, with single points of it and of the perfect crystal, in our DFT code (144 atoms): 286 s on 32 vCPUs (AMD EPYC).", "r²SCAN relaxation of one form of the boundary, with single points of it and of the perfect crystal, in our DFT code, 3 runs (76 to 80 atoms): 216 to 245 s each on 16 vCPUs (AMD EPYC).", "r²SCAN single points of the bicrystal and the perfect crystal, in our DFT code (144 atoms): 917 s on 32 vCPUs (AMD EPYC).", "search for the weakest cut, on the learned potential PET-MAD (144 atoms): 105 s on 16 vCPUs (AMD EPYC).", "r²SCAN relaxation and single point of the cleaved cell, in our DFT code (144 atoms): 690 s on 32 vCPUs (AMD EPYC).", "PBEsol relaxation of the bulk, in our DFT code (2 atoms): 13 s on 16 vCPUs (AMD EPYC).", "PBEsol single points of the bicrystal and the perfect crystal, in our DFT code (144 atoms): 543 s on 32 vCPUs (AMD EPYC).", "PBEsol single point of the cleaved cell, in our DFT code (144 atoms): 400 s on 32 vCPUs (AMD EPYC).", "RPBE relaxation of the bulk, in our DFT code (2 atoms): 14 s on 16 vCPUs (AMD EPYC).", "RPBE single points of the bicrystal and the perfect crystal, in our DFT code (144 atoms): 670 s on 32 vCPUs (AMD EPYC).", "RPBE single point of the cleaved cell, in our DFT code (144 atoms): 431 s on 32 vCPUs (AMD EPYC).", "r²SCAN single points of the bicrystal and the perfect crystal, in our DFT code, 2 runs (76 to 80 atoms): 466 to 469 s each on 16 vCPUs (AMD EPYC)."]}